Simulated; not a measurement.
{"material": "P6₃mc ZnO(0001)A on F-43m BAs(111)B", "family": "junctions of semiconductors and insulators", "design": {"substrate": "BAs", "film": "ZnO", "fit": 1}, "method": "One abrupt interface between two stoichiometric slabs in vacuum, at 0 K, with the film strained to the substrate. Indices are on the axes of each space group's standard setting. Each crystal was relaxed beforehand in r²SCAN+rVV10 in VASP. The learned potential PET-MAD ranked its faces and endings, and with D3 chose the arrangement, and but for magnetic metals and some other magnets set the film's thinning and inner displacements and each slab's far face, which DFT holds as they are. r²SCAN+rVV10 in our DFT code (PAW, 480 eV, dipole correction) relaxed up to 6 Å on each side of the interface, and the same atoms of each slab alone, for up to three pairs of endings. The values are those of the pair with the highest work of separation less the cost of its two cuts, which is the potential's less what the bare slabs gain in DFT. Band edges are those of the unstrained bulk crystals in HSE06, plus any spin–orbit shift from r²SCAN in VASP, lined up by the atoms' potentials in each slab's middle, and followed to the interface along any field there.", "check_against_measurements": {"summary": "The valence offsets were compared with published measurements on 103 pairs, whatever face was measured, and the conduction offsets on 40, many of them derived from measured gaps. They were 0.91 and 0.93 eV off (root mean square). Half of the valence offsets were within 0.38 eV, but 19 missed by over 1 eV, and the worst by 3.9 eV. Sorted afterwards, those with a face that is said to be made neutral by a partly filled plane, or with a warning of a field, did no better than predicting no change, and those with a gap of over 6 eV were about 1.2 eV off. The work and the dipole are unchecked. About a fifth of the library was added after this comparison: most of its magnets, ordered alloys and semimetals, every crystal of over 24 atoms, and those with Pr, Nd or a noble gas.", "properties": {"valence offset": {"bar": "missed, with a mean error in a change of 0.92 eV, against a bar of 0.35 and 1.76 for predicting no change", "least_change_taken_as_resolved": "0.95 eV"}, "conduction offset": {"bar": "missed, with a mean error in a change of 0.70 eV, against a bar of 0.35 and 1.42 for predicting no change", "least_change_taken_as_resolved": "0.95 eV"}}}, "known_limit": "Our DFT code often warns that a k-mesh, which is shifted off Γ, lacks the crystal's symmetry. For 107 bulk crystals with that warning, the HSE06 gaps were within 0.1 eV of VASP's. Its effect on the slabs is untested.", "warnings": ["Nothing tests how far the two crystals would react in time, or whether this interface could be grown. Other faces, endings or oxygen contents can give very different values."], "caution": "Some of these results are doubtful; see the notes after them.", "substrate": {"formula": "BAs", "space_group": "F-43m", "lattice_lengths_A": [4.78, 4.78, 4.78], "face": "(111)B", "cells_in_the_ending": 4, "outer_planes_before_relaxing": "B, As₄ at 2.1 Å, B₄ at 2.8 Å", "on_the_relaxed_bare_face": "each element's outermost atom lies at a depth of 0.0 Å for B and 0.5 Å for As", "hse06_gap_eV": 1.75, "r2scan_rvv10_gap_without_spin_orbit_coupling_eV": 1.34, "spin_orbit_coupling_included": true, "bare_ionisation_energy_eV": 5.32, "bare_electron_affinity_eV": 3.56}, "film": {"formula": "ZnO", "space_group": "P6_3mc", "lattice_lengths_A": [3.232, 3.232, 5.202], "face": "(0001)A", "cells_in_the_ending": 4, "outer_planes_before_relaxing": "Zn₃, O₄ at 0.6 Å, Zn₄ at 2.6 Å", "on_the_relaxed_bare_face": "each element's outermost atom lies at a depth of 0.0 Å for Zn and 0.1 Å for O", "note": "The lattice lengths are the unstrained crystal's, and the bare levels the strained film's.", "hse06_gap_eV": 2.52, "r2scan_rvv10_gap_without_spin_orbit_coupling_eV": 1.19, "spin_orbit_coupling_included": true, "bare_ionisation_energy_eV": 6.45, "bare_electron_affinity_eV": 3.93}, "fit": "4 cells of ZnO(0001)A on 4 of BAs(111)B, with [2-1-10] along [10-1], in 39.6 Å² and 136 atoms; the film is strained by +4.6% and +4.6% in the plane and −5.2% along its normal", "values": {"valence_offset_eV": -2.2, "conduction_offset_eV": -1.44, "work_of_separation_J_per_m2": 3.5, "shortest_distance_across_A": 1.4, "interface_dipole_eV": -1.07, "alignment": "staggered (type II), with the lower conduction edge in ZnO and the higher valence edge in BAs"}, "standard_errors": {"valence_offset_eV": 0.2, "conduction_offset_eV": 0.2, "interface_dipole_eV": 0.2}, "definitions": {"valence_offset_eV": "The film's valence edge less the substrate's.", "conduction_offset_eV": "The film's conduction edge less the substrate's.", "work_of_separation_J_per_m2": "The energy to part the interface into two relaxed slabs, with the film still strained.", "shortest_distance_across_A": "The shortest distance between an atom of the substrate and one of the film.", "interface_dipole_eV": "How far joining raises the film's levels against the substrate's, from where a common vacuum level puts them.", "standard_errors": "Rough allowances for tied endings, a field in a slab, charge in r²SCAN's bands or a semimetal's gap on the k-mesh. They aren't statistical, and leave out the method's own error."}, "search": ["the learned potential PET-MAD, with D3's dispersion, relaxed 64 placings of 4 pairs of endings, and has a work of separation of 3.60 J/m² for this one", "BAs(111)B is made neutral by a partly filled outer plane, and ends, before relaxing and in 4 cells of its face, in B, As₄ at 2.1 Å, B₄ at 2.8 Å", "ZnO(0001)A is made neutral by a partly filled outer plane, and ends, before relaxing and in 4 cells of its face, in Zn₃, O₄ at 0.6 Å, Zn₄ at 2.6 Å"], "other_endings": ["in the same DFT with BAs ending in As₃, B₄ at 0.7 Å, As₄ at 2.8 Å and ZnO ending in O, Zn₄ at 2.0 Å, O₄ at 2.6 Å, which ranks 0.81 J/m² behind: valence offset −1.84 eV, conduction offset −1.07 eV, dipole −0.73 eV and work of separation 2.62 J/m², with a bare ionisation energy of 6.00 eV for BAs, a bare ionisation energy of 7.10 eV for ZnO and O–B nearest across (its joined cell's furthest atom, of O, moved 0.98 Å; less sure, for a field in a slab, charge in r²SCAN's own bands, states deep in a bare slab's gap, a rearranged bare slab and the start of a reaction or of mixing)"], "bonding": "shortest distance across 1.40 Å (O–B, the film's atom first); contacts within 1.17 times their covalent radii and 0.7 Å of both atoms' shortest: O–B 7.6 per nm² at 1.40 Å, Zn–As 7.6 per nm² at 2.39 Å", "structure": {"cell_A": [[6.761, 0.0, 0.0], [-3.38, 5.855, 0.0], [0.0, 0.0, 57.6]], "symbols": "B B B As As As As B B B B As As As As B B B B As As As As B B B B As As As As B B B B As As As As B B B B As As As As B B B B As As As As B B B B As As As As B Zn O O O O Zn Zn Zn Zn O O O O Zn Zn Zn Zn O O O O Zn Zn Zn Zn O O O O Zn Zn Zn Zn O O O O Zn Zn Zn Zn O O O O Zn Zn Zn Zn O O O O Zn Zn Zn Zn O O O O Zn Zn Zn Zn O O O O Zn Zn Zn", "substrate_atoms": 64, "positions_from_the_learned_potential_A": [[0.07, 3.87, 7.18], [1.69, 1.06, 7.19], [3.32, 3.87, 7.19], [3.5, 1.89, 7.33], [1.69, 5.02, 7.33], [-0.11, 1.89, 7.33], [-1.69, 4.88, 7.39], [1.69, 4.89, 9.48], [3.39, 1.95, 9.48], [-1.69, 4.88, 9.53], [-0.0, 1.95, 9.48], [-1.69, 2.93, 10.18], [-0.0, 0.0, 10.18], [1.69, 2.93, 10.17], [3.39, 0.0, 10.18], [0.0, 0.0, 12.24], [-1.69, 2.93, 12.24], [3.38, -0.0, 12.24], [1.69, 2.93, 12.24], [0.0, 3.9, 12.93], [1.69, 0.98, 12.93], [3.38, 3.9, 12.93], [5.07, 0.98, 12.93], [1.69, 0.98, 15.0], [0.0, 3.9, 15.0], [5.07, 0.98, 15.0], [3.38, 3.9, 15.0], [1.69, 4.88, 15.69], [3.38, 1.95, 15.69], [-1.69, 4.88, 15.69], [0.0, 1.95, 15.69], [3.38, 1.95, 17.76], [1.69, 4.88, 17.76], [0.0, 1.95, 17.76], [-1.69, 4.88, 17.76], [0.0, 0.0, 18.45], [-1.69, 2.93, 18.45], [3.38, -0.0, 18.45], [1.69, 2.93, 18.45], [-1.69, 2.93, 20.52], [-0.0, 0.0, 20.52], [1.69, 2.93, 20.52], [3.38, -0.0, 20.52], [1.69, 0.98, 21.21], [0.0, 3.9, 21.21], [5.07, 0.98, 21.21], [3.38, 3.9, 21.21], [0.0, 3.9, 23.27], [1.68, 0.97, 23.27], [3.38, 3.89, 23.27], [5.07, 0.97, 23.27], [3.37, 1.94, 23.97], [1.7, 4.88, 23.96], [-0.01, 1.96, 23.97], [-1.7, 4.88, 23.95], [1.69, 4.85, 26.04], [3.34, 1.95, 26.04], [-1.7, 4.88, 26.02], [0.01, 1.97, 26.04], [5.04, 2.92, 26.71], [-0.0, 0.02, 26.71], [1.68, 2.93, 26.79], [0.01, 5.83, 26.71], [1.68, 2.92, 29.83], [5.05, 0.97, 50.42], [3.48, 1.88, 49.67], [-0.13, 1.88, 49.67], [-1.71, 4.88, 49.56], [1.67, 5.0, 49.67], [1.68, 2.92, 49.32], [-1.7, 3.07, 49.02], [-3.27, 5.77, 49.02], [-0.14, 5.78, 49.02], [1.67, 2.92, 47.29], [5.05, 2.92, 47.06], [3.36, 5.85, 47.06], [-0.01, 5.85, 47.06], [3.34, 1.95, 46.64], [0.01, 1.96, 46.64], [-1.71, 4.87, 46.6], [1.67, 4.84, 46.64], [3.36, 1.94, 44.64], [-0.02, 1.94, 44.64], [-1.71, 4.87, 44.64], [1.67, 4.87, 44.64], [1.67, 2.92, 44.18], [5.05, 2.92, 44.18], [3.36, 5.84, 44.18], [-0.02, 5.84, 44.18], [1.67, 2.92, 42.18], [5.05, 2.92, 42.18], [3.36, 5.85, 42.18], [-0.02, 5.85, 42.18], [3.36, 1.94, 41.71], [-0.02, 1.94, 41.71], [-1.71, 4.87, 41.71], [1.67, 4.87, 41.71], [3.36, 1.94, 39.71], [-0.02, 1.94, 39.71], [-1.71, 4.87, 39.71], [1.67, 4.87, 39.71], [1.67, 2.92, 39.25], [5.05, 2.92, 39.25], [3.36, 5.84, 39.25], [-0.02, 5.84, 39.25], [1.67, 2.92, 37.25], [5.05, 2.92, 37.25], [3.36, 5.85, 37.25], [-0.02, 5.85, 37.25], [3.36, 1.94, 36.78], [-0.02, 1.94, 36.78], [-1.71, 4.87, 36.78], [1.67, 4.87, 36.78], [3.36, 1.94, 34.78], [-0.02, 1.94, 34.78], [-1.71, 4.87, 34.78], [1.67, 4.87, 34.78], [1.67, 2.92, 34.32], [5.05, 2.92, 34.32], [3.36, 5.84, 34.32], [-0.02, 5.84, 34.32], [1.67, 2.92, 32.38], [5.07, 2.91, 32.27], [3.35, 5.84, 32.27], [3.37, 0.01, 32.27], [3.35, 1.95, 31.9], [-0.0, 1.95, 31.9], [-1.71, 4.87, 31.83], [1.67, 4.86, 31.9], [2.96, 2.37, 29.92], [0.56, 2.08, 29.92], [-1.7, 4.87, 29.82], [1.51, 4.31, 29.91], [4.41, 3.22, 28.99], [0.58, 0.41, 28.98], [0.05, 5.13, 28.98]], "relaxed_positions_A": [[0.07, 3.87, 7.18], [1.69, 1.06, 7.19], [3.32, 3.87, 7.19], [3.5, 1.89, 7.33], [1.69, 5.02, 7.33], [-0.11, 1.89, 7.33], [-1.69, 4.88, 7.39], [1.69, 4.89, 9.48], [3.39, 1.95, 9.48], [-1.69, 4.88, 9.53], [-0.0, 1.95, 9.48], [-1.69, 2.93, 10.18], [-0.0, 0.0, 10.18], [1.69, 2.93, 10.17], [3.39, 0.0, 10.18], [0.0, 0.0, 12.24], [-1.69, 2.93, 12.24], [3.38, 0.0, 12.24], [1.69, 2.93, 12.24], [0.0, 3.9, 12.93], [1.69, 0.98, 12.93], [3.38, 3.9, 12.93], [5.07, 0.98, 12.93], [1.69, 0.98, 15.0], [0.0, 3.9, 15.0], [5.07, 0.98, 15.0], [3.38, 3.9, 15.0], [1.69, 4.88, 15.69], [3.38, 1.95, 15.69], [-1.69, 4.88, 15.69], [0.0, 1.95, 15.69], [3.38, 1.95, 17.76], [1.69, 4.88, 17.76], [0.0, 1.95, 17.76], [-1.69, 4.88, 17.76], [0.0, 0.0, 18.45], [-1.69, 2.93, 18.45], [3.38, 0.0, 18.45], [1.69, 2.93, 18.45], [-1.69, 2.93, 20.52], [0.0, 0.0, 20.52], [1.69, 2.93, 20.52], [3.38, 0.0, 20.52], [1.69, 0.98, 21.21], [0.0, 3.9, 21.21], [5.07, 0.98, 21.21], [3.38, 3.9, 21.21], [0.0, 3.91, 23.27], [1.68, 0.98, 23.27], [3.38, 3.9, 23.27], [5.07, 0.98, 23.27], [3.38, 1.94, 23.98], [1.7, 4.88, 23.97], [-0.01, 1.96, 23.98], [-1.69, 4.88, 23.96], [1.69, 4.85, 26.04], [3.34, 1.96, 26.04], [-1.7, 4.88, 26.01], [0.01, 1.98, 26.04], [5.05, 2.92, 26.72], [0.01, 0.01, 26.72], [1.69, 2.92, 26.84], [0.01, 5.84, 26.72], [1.68, 2.92, 29.85], [5.06, 0.97, 50.44], [3.49, 1.89, 49.7], [-0.12, 1.89, 49.7], [-1.7, 4.88, 49.59], [1.68, 5.01, 49.69], [1.69, 2.92, 49.34], [-1.69, 3.08, 49.04], [-3.26, 5.78, 49.04], [-0.14, 5.78, 49.05], [1.68, 2.93, 47.32], [5.06, 2.92, 47.08], [3.37, 5.85, 47.09], [-0.01, 5.85, 47.09], [3.35, 1.96, 46.67], [0.02, 1.96, 46.66], [-1.7, 4.88, 46.62], [1.68, 4.85, 46.66], [3.37, 1.95, 44.67], [-0.01, 1.95, 44.67], [-1.7, 4.87, 44.67], [1.68, 4.87, 44.67], [1.68, 2.92, 44.2], [5.06, 2.92, 44.2], [3.37, 5.85, 44.2], [-0.01, 5.85, 44.2], [1.68, 2.92, 42.21], [5.06, 2.92, 42.21], [3.37, 5.85, 42.21], [-0.01, 5.85, 42.21], [3.37, 1.95, 41.74], [-0.01, 1.95, 41.74], [-1.7, 4.87, 41.74], [1.68, 4.87, 41.74], [3.37, 1.95, 39.74], [-0.01, 1.95, 39.74], [-1.7, 4.87, 39.74], [1.68, 4.87, 39.74], [1.68, 2.92, 39.27], [5.06, 2.92, 39.27], [3.37, 5.85, 39.27], [-0.01, 5.85, 39.27], [1.68, 2.92, 37.27], [5.06, 2.92, 37.27], [3.37, 5.85, 37.27], [-0.01, 5.85, 37.27], [3.37, 1.95, 36.81], [-0.01, 1.95, 36.81], [-1.7, 4.87, 36.81], [1.68, 4.87, 36.81], [3.37, 1.95, 34.81], [-0.01, 1.95, 34.81], [-1.7, 4.87, 34.81], [1.68, 4.87, 34.81], [1.68, 2.92, 34.34], [5.06, 2.92, 34.34], [3.37, 5.85, 34.34], [-0.01, 5.85, 34.34], [1.68, 2.92, 32.42], [5.07, 2.91, 32.31], [3.36, 5.85, 32.31], [3.38, 0.01, 32.31], [3.36, 1.95, 31.9], [0.0, 1.96, 31.9], [-1.7, 4.87, 31.85], [1.68, 4.86, 31.9], [2.97, 2.37, 29.94], [0.56, 2.08, 29.94], [-1.7, 4.87, 29.87], [1.52, 4.31, 29.94], [4.42, 3.23, 29.01], [0.59, 0.4, 29.01], [0.05, 5.13, 29.01]], "largest_force_eV_per_A": 0.017}, "notes_on_the_results": {"warnings": ["The slab of BAs carries a field, by which its levels are put 0.61 eV higher at the interface than in its middle. The values are less sure for that.", "Alone, the slab of BAs has states deep in its gap, as a face that isn't fully reconstructed does. Its bare levels, the dipole and the work may therefore be far from a real surface's, and so may the line-up where the crystals hardly bond.", "The slab of ZnO carries a field, by which its levels are put 0.43 eV higher at the interface than in its middle. The values are less sure for that.", "Alone, the slab of ZnO has states deep in its gap, as a face that isn't fully reconstructed does. Its bare levels, the dipole and the work may therefore be far from a real surface's, and so may the line-up where the crystals hardly bond.", "In r²SCAN's narrower gaps the two crystals' bands overlap, so charge that passes between them may make the offsets too small.", "The crystals have begun to react or mix, and the values include that. These atoms have lost at least half of their shortest bonds to their own crystal, and are bonded to the other: 1 B of BAs (from As to O).", "Alone, the slab of BAs has rearranged, moving an atom of B by 2.3 Å. Its bare levels are that slab's, and the work is measured against it."]}, "run_times": ["structure search with the learned potential PET-MAD and D3 (136 atoms): 495 s on 16 vCPUs (AMD EPYC).", "r²SCAN+rVV10 potentials and edges of a bulk crystal in our DFT code, 2 runs (2 to 4 atoms): 4 s each on 16 vCPUs (AMD EPYC).", "HSE06 band edges of a bulk crystal in our DFT code, 2 runs (2 to 4 atoms): 8 to 13 s each on 16 vCPUs (Intel Xeon).", "r²SCAN+rVV10 relaxation of a slab in our DFT code, 6 runs (64 to 136 atoms): 74 to 512 s each on 16 vCPUs (AMD EPYC, Intel Xeon).", "r²SCAN+rVV10 single point of a slab in our DFT code, 6 runs (64 to 136 atoms): 35 to 156 s each on 16 vCPUs (AMD EPYC, Intel Xeon)."]}